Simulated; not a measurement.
{"material": "P-43m Cu₃TaS₄(110) on F-43m AlAs(110)", "family": "junctions of semiconductors and insulators", "design": {"substrate": "AlAs", "film": "Cu3TaS4", "fit": 1}, "method": "One abrupt interface between two stoichiometric slabs in vacuum, at 0 K, with the film strained to the substrate. Indices are on the axes of each space group's standard setting. Each crystal was relaxed beforehand in r²SCAN+rVV10 in VASP. The learned potential PET-MAD ranked its faces and endings, and with D3 chose the arrangement, and but for magnetic metals and some other magnets set the film's thinning and inner displacements and each slab's far face, which DFT holds as they are. r²SCAN+rVV10 in our DFT code (PAW, 480 eV, dipole correction) relaxed up to 6 Å on each side of the interface, and the same atoms of each slab alone, for up to three pairs of endings. The values are those of the pair with the highest work of separation less the cost of its two cuts, which is the potential's less what the bare slabs gain in DFT. That pair's bare film is then compared, by its shape, with a table, made once beforehand, of the substrates that this library's calculations relaxed for the same cut of its face. Here the most like of them lies clearly above the lowest in a cell that tiles this one, of those with no more paired anions. So the film is also started from that lowest slab, strained to fit, and relaxed and run in the same way as the search's. It ends 0.16 J/m² lower, so the work of separation, the film's bare levels and the dipole are that film's. The field that carries the film's band edges to the interface in the joined cell is still fitted with the search's own film. Band edges are those of the unstrained bulk crystals in HSE06, plus any spin–orbit shift, lined up by the atoms' potentials in each slab's middle, and followed to the interface along any field there. The spin–orbit shifts of AlAs and Cu₃TaS₄ are from r²SCAN in VASP.", "check_against_measurements": {"summary": "The valence offsets were compared with published measurements on 103 pairs, whatever face was measured, and the conduction offsets on 40, many of them derived from measured gaps. They were 0.91 and 0.93 eV off (root mean square). Half of the valence offsets were within 0.38 eV, but 19 missed by over 1 eV, and the worst by 3.9 eV. Sorted afterwards, those with a face that is said to be made neutral by a partly filled plane, or with a warning of a field, did no better than predicting no change, and those with a gap of over 6 eV were about 1.2 eV off. The work and the dipole are unchecked. About a fifth of the library was added after this comparison: most of its magnets, ordered alloys and semimetals, every crystal of over 24 atoms, and those with Pr, Nd or a noble gas.", "properties": {"valence offset": {"bar": "missed, with a mean error in a change of 0.92 eV, against a bar of 0.35 and 1.76 for predicting no change", "least_change_taken_as_resolved": "0.95 eV"}, "conduction offset": {"bar": "missed, with a mean error in a change of 0.70 eV, against a bar of 0.35 and 1.42 for predicting no change", "least_change_taken_as_resolved": "0.95 eV"}}}, "known_limit": "Our DFT code often warns that a k-mesh, which is shifted off Γ, lacks the crystal's symmetry. For 107 bulk crystals with that warning, the HSE06 gaps were within 0.1 eV of VASP's. Its effect on the slabs is untested.", "warnings": ["Nothing tests how far the two crystals would react in time, or whether this interface could be grown. Other faces, endings or oxygen contents can give very different values."], "caution": "Some of these results are doubtful; see the notes after them.", "substrate": {"formula": "AlAs", "space_group": "F-43m", "lattice_lengths_A": [5.667, 5.667, 5.667], "face": "(110)", "cells_in_the_ending": 1, "outer_planes_before_relaxing": "AlAs, AlAs at 2.0 Å", "on_the_relaxed_bare_face": "each element's outermost atom lies at a depth of 0.0 Å for As and 0.7 Å for Al", "hse06_gap_eV": 1.98, "r2scan_rvv10_gap_without_spin_orbit_coupling_eV": 1.76, "spin_orbit_coupling_included": true, "bare_ionisation_energy_eV": 5.74, "bare_electron_affinity_eV": 3.76}, "film": {"formula": "Cu3TaS4", "space_group": "P-43m", "lattice_lengths_A": [5.448, 5.448, 5.448], "face": "(110)", "cells_in_the_ending": 1, "outer_planes_before_relaxing": "CuS, CuTaS₂ at 1.9 Å (the cut goes through a plane of Cu₂S₂, and leaves it partly filled, with CuS)", "on_the_relaxed_bare_face": "each element's outermost atom lies at a depth of 0.0 Å for S, 1.7 Å for Ta and 1.8 Å for Cu", "note": "The lattice lengths are the unstrained crystal's, and the bare levels the strained film's.", "hse06_gap_eV": 2.85, "r2scan_rvv10_gap_without_spin_orbit_coupling_eV": 2.06, "spin_orbit_coupling_included": true, "bare_ionisation_energy_eV": 7.59, "bare_electron_affinity_eV": 4.75}, "fit": "1 cell of Cu₃TaS₄(110) on 2 of AlAs(110), with [001] along [001], in 45.4 Å² and 76 atoms; the film is strained by +4.0% and +4.0% in the plane and −2.5% along its normal", "values": {"valence_offset_eV": -0.41, "conduction_offset_eV": 0.46, "work_of_separation_J_per_m2": 0.72, "shortest_distance_across_A": 2.31, "interface_dipole_eV": 1.45, "alignment": "straddling (type I), with the lower conduction edge in AlAs and the higher valence edge in AlAs"}, "standard_errors": {}, "definitions": {"valence_offset_eV": "The film's valence edge less the substrate's.", "conduction_offset_eV": "The film's conduction edge less the substrate's.", "work_of_separation_J_per_m2": "The energy to part the interface into two relaxed slabs, with the film still strained.", "shortest_distance_across_A": "The shortest distance between an atom of the substrate and one of the film.", "interface_dipole_eV": "How far joining raises the film's levels against the substrate's, from where a common vacuum level puts them."}, "search": ["the learned potential PET-MAD, with D3's dispersion, relaxed 32 placings, and has a work of separation of 0.88 J/m² for this one, against its own bare slabs", "AlAs ends, before relaxing and in one cell of its face, in AlAs, AlAs at 2.0 Å", "Cu₃TaS₄ ends, before relaxing and in one cell of its face, in CuS, CuTaS₂ at 1.9 Å (the cut goes through a plane of Cu₂S₂, and leaves it partly filled, with CuS)"], "other_endings": [], "bonding": "shortest distance across 2.31 Å (Cu–As, the film's atom first); contacts within 1.17 times their covalent radii and 0.7 Å of both atoms' shortest: Cu–As 2.2 per nm² at 2.31 Å, S–Al 2.2 per nm² at 2.39 Å", "structure": {"cell_A": [[0.0, 5.667, 0.0], [-8.015, 0.0, 0.0], [0.0, 0.0, 50.4]], "symbols": "Al As Al As Al As Al As Al As Al As Al As Al As Al As Al As Al As Al As Al As Al As Al As Al As Al As Al As Cu S Cu Ta S S S Cu Cu S Cu Ta S S S Cu Cu S Cu Ta S S S Cu Cu S Cu Ta S S S Cu Cu S Cu Ta S S S Cu", "substrate_atoms": 36, "positions_from_the_learned_potential_A": [[-4.01, 5.24, 7.45], [-2.01, 4.08, 6.77], [-2.0, 2.85, 8.89], [-4.01, 1.43, 9.0], [-4.01, 5.65, 11.0], [-2.0, 4.22, 10.96], [-2.0, 2.83, 12.99], [-4.01, 1.42, 12.99], [-4.01, 0.0, 14.99], [-2.0, 4.25, 14.99], [-2.0, 2.83, 16.99], [-4.01, 1.42, 16.99], [-4.0, 5.66, 18.98], [-2.01, 4.24, 19.0], [-1.98, 2.88, 21.07], [-4.0, 1.44, 20.98], [-3.91, 5.28, 22.56], [-1.98, 4.05, 23.21], [-0.0, 5.24, 7.45], [-6.01, 4.08, 6.77], [-6.01, 2.85, 8.89], [-0.0, 1.43, 9.0], [-8.01, 5.65, 11.0], [-6.01, 4.22, 10.96], [-6.01, 2.83, 12.99], [0.0, 1.42, 12.99], [0.0, 0.0, 14.99], [-6.01, 4.25, 14.99], [-6.01, 2.83, 16.99], [-8.01, 1.42, 16.99], [-0.01, 5.66, 18.99], [-6.01, 4.24, 19.0], [-6.04, 2.81, 21.01], [-0.02, 1.41, 21.0], [-0.07, 5.52, 22.88], [-6.01, 4.19, 23.01], [-6.19, 2.23, 43.21], [-7.98, 1.01, 43.63], [-0.26, 5.32, 41.75], [-0.32, 2.49, 41.86], [-6.41, 3.84, 41.71], [-2.12, 3.89, 41.83], [-0.37, 1.18, 39.96], [-2.34, 2.53, 39.96], [-6.39, 2.4, 39.88], [-4.34, 1.16, 39.92], [-4.34, 5.35, 38.06], [-4.33, 2.52, 38.06], [-2.46, 3.86, 38.06], [-6.21, 3.87, 38.06], [-4.32, 1.16, 36.2], [-6.33, 2.47, 36.18], [-2.32, 2.47, 36.18], [-0.32, 1.16, 36.17], [-0.33, 5.35, 34.31], [-0.33, 2.52, 34.3], [-6.47, 3.86, 34.31], [-2.2, 3.87, 34.31], [-0.31, 1.16, 32.44], [-2.33, 2.47, 32.43], [-6.33, 2.47, 32.43], [-4.32, 1.16, 32.41], [-4.34, 5.35, 30.55], [-4.33, 2.52, 30.55], [-2.46, 3.86, 30.55], [-6.21, 3.87, 30.55], [-4.34, 1.16, 28.69], [-6.38, 2.42, 28.72], [-2.31, 2.49, 28.67], [-0.34, 1.15, 28.64], [-0.28, 5.28, 26.9], [-0.33, 2.48, 26.75], [-6.47, 3.84, 26.87], [-2.13, 3.85, 26.82], [-7.97, 1.06, 24.92], [-6.55, 2.86, 24.82]], "relaxed_positions_A": [[-4.01, 5.24, 7.45], [-2.01, 4.08, 6.77], [-2.0, 2.85, 8.89], [-4.01, 1.43, 9.0], [-4.01, 5.65, 11.0], [-2.0, 4.22, 10.96], [-2.0, 2.83, 12.99], [-4.01, 1.42, 12.99], [-4.01, 0.0, 14.99], [-2.0, 4.25, 14.99], [-2.0, 2.83, 16.99], [-4.01, 1.42, 16.99], [-4.0, 5.66, 18.98], [-2.01, 4.23, 19.01], [-1.99, 2.88, 21.07], [-4.0, 1.44, 20.99], [-3.91, 5.29, 22.58], [-1.99, 4.05, 23.23], [-0.0, 5.24, 7.45], [-6.01, 4.08, 6.77], [-6.01, 2.85, 8.89], [-0.0, 1.43, 9.0], [-8.01, 5.65, 11.0], [-6.01, 4.22, 10.96], [-6.01, 2.83, 12.99], [0.0, 1.42, 12.99], [0.0, 0.0, 14.99], [-6.01, 4.25, 14.99], [-6.01, 2.83, 16.99], [-8.01, 1.42, 16.99], [-0.01, 5.66, 18.99], [-6.01, 4.24, 19.0], [-6.04, 2.81, 21.02], [-0.02, 1.41, 21.0], [-0.09, 5.52, 22.88], [-6.01, 4.2, 23.03], [-6.2, 2.22, 43.23], [-7.98, 1.0, 43.65], [-0.26, 5.31, 41.76], [-0.32, 2.48, 41.87], [-6.41, 3.83, 41.72], [-2.12, 3.88, 41.84], [-0.38, 1.17, 39.97], [-2.35, 2.52, 39.97], [-6.39, 2.39, 39.9], [-4.34, 1.15, 39.93], [-4.34, 5.34, 38.08], [-4.34, 2.51, 38.07], [-2.46, 3.85, 38.07], [-6.21, 3.86, 38.07], [-4.33, 1.15, 36.21], [-6.34, 2.46, 36.2], [-2.32, 2.46, 36.19], [-0.32, 1.15, 36.18], [-0.33, 5.34, 34.32], [-0.33, 2.51, 34.32], [-6.47, 3.85, 34.32], [-2.2, 3.86, 34.32], [-0.32, 1.15, 32.45], [-2.33, 2.46, 32.44], [-6.33, 2.46, 32.44], [-4.33, 1.15, 32.43], [-4.34, 5.34, 30.56], [-4.34, 2.51, 30.56], [-2.46, 3.85, 30.56], [-6.21, 3.86, 30.56], [-4.34, 1.15, 28.7], [-6.38, 2.44, 28.7], [-2.31, 2.49, 28.68], [-0.34, 1.15, 28.66], [-0.27, 5.3, 26.9], [-0.33, 2.48, 26.76], [-6.47, 3.85, 26.87], [-2.13, 3.86, 26.84], [-7.96, 1.07, 24.93], [-6.53, 2.85, 24.82]], "largest_force_eV_per_A": 0.024}, "notes_on_the_results": {"warnings": ["In the slab of Cu₃TaS₄, the elements' potentials have shifted from the bulk's by amounts that differ by 0.33 eV, and their mean places its edges.", "Cu₃TaS₄'s bare levels, and so the dipole, are those of its partly filled plane, and may be far from a real surface's. So may the line-up, where the crystals hardly bond.", "Alone, the slab of Cu₃TaS₄ has rearranged, moving an atom of Cu by 3.9 Å. Its bare levels are that slab's, and the work is measured against it.", "The joined cell is the search's own, and wasn't started again from the lower bare film, so it may not be the lowest. A lower one would have a higher work, and could have another line-up and dipole.", "The comparison with measurements had each search's own bare slabs and joined cell, so it doesn't test a work that is found this way."]}, "run_times": ["structure search with the learned potential PET-MAD and D3 (76 atoms): 145 s on 16 vCPUs (AMD EPYC).", "r²SCAN+rVV10 potentials and edges of a bulk crystal in our DFT code, 2 runs (2 to 8 atoms): 4 to 9 s each on 16 vCPUs (AMD EPYC).", "HSE06 band edges of a bulk crystal in our DFT code, 2 runs (2 to 8 atoms): 6 to 15 s each on 16 vCPUs (AMD EPYC).", "r²SCAN+rVV10 relaxation of a slab in our DFT code, 3 runs (36 to 76 atoms): 27 to 103 s each on 16 vCPUs (AMD EPYC, Intel Xeon).", "r²SCAN+rVV10 single point of a slab in our DFT code, 3 runs (36 to 76 atoms): 42 to 159 s each on 16 vCPUs (Intel Xeon).", "r²SCAN+rVV10 relaxation of the film that starts from the table's slab in our DFT code (40 atoms): 107 s on 16 vCPUs (Intel Xeon).", "r²SCAN+rVV10 single point of the film that starts from the table's slab in our DFT code (40 atoms): 65 s on 16 vCPUs (Intel Xeon).", "HSE06 band edges of AlAs, at listed points and over the zone, in our DFT code (2 atoms): 8 s on 16 vCPUs (AMD EPYC).", "HSE06 band edges of Cu₃TaS₄, at listed points and over the zone, in our DFT code (8 atoms): 20 s on 16 vCPUs (AMD EPYC)."]}